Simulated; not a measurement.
{"formula": "Sr13Y6F43", "space_group": "R3", "property": "spontaneous polarisation and its reversal", "method": {"name": "r²SCAN, with a search for a non-polar structure from which the Berry phase could be followed, at 0 K", "program": "The DFT code, with our own scripts for that search", "known_error": "The error of these figures isn't known, since our tests against measurement counted no such run."}, "notes": ["The search went on to far references, which take a large shear, or a shift of over 1.2 Å for some atom or 0.56 Å as a root mean square.", "References were sought only in the crystal's primitive cell. An antipolar order that needs a larger cell wasn't tried, and could lie far lower, even below the crystal.", "The remaining notes are on the crystal's structure and ground state.", "r²SCAN can choose the wrong magnetic order, or give one to a crystal that really has none."], "caution": "The crystal's structure or ground state is in some doubt; see the notes after the results.", "values": {"spontaneous_polarisation_μC_per_cm2": null, "switching_barrier_upper_bound_meV_per_atom": null, "polar_well_depth_upper_bound_meV_per_atom": null, "ideal_switching_field_upper_bound_MV_per_cm": null}, "structure": {"cell": {"a": 17.498, "c": 9.975}, "sites": [["Sr", "3a", 0, 0, 0], ["Sr", "9b", 0.0323, 0.765, 0.3233], ["Sr", "9b", 0.0691, 0.5059, 0.6485], ["Sr", "9b", 0.0983, 0.399, 0.3056], ["Sr", "9b", 0.1728, 0.7694, 0.6467], ["Y", "9b", 0.0162, 0.8738, 0.6584], ["Y", "9b", 0.1398, 0.0158, 0.3057], ["F", "3a", 0, 0, 0.3846], ["F", "9b", 0.0139, 0.9017, 0.218], ["F", "9b", 0.0179, 0.8791, 0.8925], ["F", "9b", 0.0297, 0.7535, 0.5759], ["F", "9b", 0.0379, 0.7546, 0.0683], ["F", "9b", 0.0707, 0.5014, 0.8965], ["F", "9b", 0.0708, 0.518, 0.3991], ["F", "9b", 0.0798, 0.1859, 0.4763], ["F", "9b", 0.087, 0.3828, 0.5592], ["F", "9b", 0.0893, 0.3925, 0.0521], ["F", "9b", 0.1158, 0.014, 0.7244], ["F", "9b", 0.1454, 0.0185, 0.0711], ["F", "9b", 0.1674, 0.7646, 0.3997], ["F", "9b", 0.1854, 0.7793, 0.8976], ["F", "9b", 0.1855, 0.1089, 0.4806]], "relaxed_in": "r²SCAN", "starting_structure": "a guess, made by putting other elements into another crystal's structure, and relaxing or resizing it with learned potentials"}, "ground_state": {"method": "r²SCAN", "program": "dft", "energy_above_hull_meV_per_atom": 14, "magnetic_order": "ferromagnetic", "kind_of_order_is_decided_in_this_method": false}, "notes_on_the_results": {"notes": ["No polarisation or barrier is given. The reference is a non-polar structure halfway to the reversed crystal, but it came out with no gap, or one under 0.15 eV, which in a magnet may be a failing of the calculation. Each atom is taken straight to a nearby place of its kind in the reversed copy, so routes on which a group turns far, and most on which layers slide, aren't tried.", "Relaxed with its symmetry held, the reference has space group R-3, and came out 6.9 meV per atom above the crystal.", "With its own axes and origin, it has a = 17.541 Å and c = 9.954 Å, with Sr at 3a (0, 0, 0), Sr at 18f (0.0324, 0.2683, 0.3426), Sr at 18f (0.0701, 0.5632, 0.6672), Y at 18f (0.0161, 0.1444, 0.671), F at 3b (0, 0, 0.5), F at 18f (0.0123, 0.1051, 0.2639), F at 18f (0.0175, 0.1403, 0.9086), F at 18f (0.0299, 0.2774, 0.5958), F at 18f (0.0372, 0.2819, 0.0885), F at 18f (0.0708, 0.5678, 0.915), F at 18f (0.0725, 0.5547, 0.4174) and F at 18f (0.0816, 0.888, 0.498).", "This reference did relax, but we give no depth for the polar well where a calculation on its route failed or is in doubt.", "A far one, in space group R32, lies 207 meV per atom above the crystal. It gives no polarisation, since it came out with no gap, or one under 0.15 eV, which in a magnet may be a failing of the calculation.", "The remaining notes are on the crystal's structure and ground state.", "The crystal's relaxation moved far from the starting structure.", "The magnetic order is undecided, since no order with opposed spins was tried.", "Where a spin is spread over several atoms, as here, the gap in r²SCAN was typically about half of HSE06's in our tests."]}, "run_times": {"this_property": ["r²SCAN relaxation, 7 runs (62 atoms): from 61 s (3×3×3 k-mesh, spin-polarised, 6 steps) to 5.2 min (54 k-points, spin-polarised, 5 steps) on 16 vCPUs (Intel Xeon), summing to 19 min.", "r²SCAN single point (62 atoms, 5×5×5 k-mesh): 86 s on 16 vCPUs (Intel Xeon).", "Together these used 5.5 vCPU-hours."]}}